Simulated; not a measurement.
{"formula": "CrPd2Pt5", "space_group": "I4/mmm", "property": "altermagnetism and spin splitting", "method": {"name": "r²SCAN", "program": "dft", "known_error": "Its classing of a given order agreed with a second analysis for all 137 antiferromagnets in our tests, so it is as sure as the calculated order and structure."}, "notes": ["In the calculated order, spins are opposed in all of the Cr–Cr pairs at 3.91 Å and in none at 5.53 Å. The real crystal's pattern can be another.", "The values leave out spin–orbit coupling.", "The remaining notes are on the crystal's structure and ground state.", "r²SCAN can give a metal moments that are too large, or that the real one lacks, and can choose the wrong order."], "caution": "The crystal's structure or ground state is in some doubt; see the notes after the results.", "values": {"is_altermagnet": false, "largest_spin_moment_within_a_sphere_μB": 3.05}, "structure": {"cell": {"a": 3.91, "c": 15.649}, "sites": [["Cr", "2a", 0, 0, 0], ["Pd", "4e", 0, 0, 0.2527], ["Pt", "2b", 0, 0, 0.5], ["Pt", "8g", 0, 0.5, 0.1213]], "relaxed_in": "r²SCAN", "starting_structure": "a guess, made by putting other elements into another crystal's structure, and relaxing or resizing it with learned potentials"}, "ground_state": {"method": "r²SCAN", "program": "dft", "energy_above_hull_meV_per_atom": 0, "magnetic_order": "antiferromagnetic", "kind_of_order_is_decided_in_this_method": false}, "notes_on_the_results": {"notes": ["It isn't an altermagnet, since a translation takes one spin's atoms to the other's, which makes the two spins' bands the same at every k-point. None of the orders that were searched is one.", "The remaining notes are on the crystal's structure and ground state.", "The magnetic order is undecided, since the lowest states are too close to rank with confidence."]}}